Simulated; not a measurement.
{"material": "Pa-3 ZnSe₂(100) on P4₂/mnm FeF₂(001)", "family": "junctions of semiconductors and insulators", "design": {"substrate": "FeF2", "film": "ZnSe2", "fit": 1}, "method": "One abrupt interface between two stoichiometric slabs in vacuum, at 0 K, with the film strained to the substrate. Indices are on the axes of each space group's standard setting. Each crystal was relaxed beforehand in r²SCAN+rVV10 in VASP. The learned potential PET-MAD ranked its faces and endings, and with D3 chose the arrangement, and but for magnetic metals and some other magnets set the film's thinning and inner displacements and each slab's far face, which DFT holds as they are. r²SCAN+rVV10 in our DFT code (PAW, 480 eV, dipole correction) relaxed up to 6 Å on each side of the interface, and the same atoms of each slab alone, for up to three pairs of endings. The values are those of the pair with the highest work of separation less the cost of its two cuts, which is the potential's less what the bare slabs gain in DFT. Band edges are those of the unstrained bulk crystals in HSE06, plus any spin–orbit shift from r²SCAN in VASP, lined up by the atoms' potentials in each slab's middle, and followed to the interface along any field there.", "check_against_measurements": {"summary": "The valence offsets were compared with published measurements on 103 pairs, whatever face was measured, and the conduction offsets on 40, many of them derived from measured gaps. They were 0.91 and 0.93 eV off (root mean square). Half of the valence offsets were within 0.38 eV, but 19 missed by over 1 eV, and the worst by 3.9 eV. Sorted afterwards, those with a face that is said to be made neutral by a partly filled plane, or with a warning of a field, did no better than predicting no change, and those with a gap of over 6 eV were about 1.2 eV off. The work and the dipole are unchecked. About a fifth of the library was added after this comparison: most of its magnets, ordered alloys and semimetals, every crystal of over 24 atoms, and those with Pr, Nd or a noble gas.", "properties": {"valence offset": {"bar": "missed, with a mean error in a change of 0.92 eV, against a bar of 0.35 and 1.76 for predicting no change", "least_change_taken_as_resolved": "0.95 eV"}, "conduction offset": {"bar": "missed, with a mean error in a change of 0.70 eV, against a bar of 0.35 and 1.42 for predicting no change", "least_change_taken_as_resolved": "0.95 eV"}}}, "warnings": ["HSE06 can miss a magnet's gap by over 1 eV. It makes those of iron(III)'s and chromium(III)'s oxides too wide, and those of manganese(II)'s compounds too narrow.", "Nothing tests how far the two crystals would react in time, or whether this interface could be grown. Other faces, endings or oxygen contents can give very different values."], "caution": "Some of these results are doubtful; see the notes after them.", "substrate": {"formula": "FeF2", "space_group": "P4_2/mnm", "lattice_lengths_A": [4.618, 4.618, 3.331], "face": "(001)", "cells_in_the_ending": 1, "outer_planes_before_relaxing": "FeF₂, FeF₂ at 1.7 Å", "on_the_relaxed_bare_face": "each element's outermost atom lies at a depth of 0.0 Å for F and 0.2 Å for Fe", "space_group_note": "The group is that without the spins. The cell was relaxed in a magnetic order of lower symmetry.", "hse06_gap_eV": 3.71, "r2scan_rvv10_gap_without_spin_orbit_coupling_eV": 1.29, "spin_orbit_coupling_included": false, "bare_ionisation_energy_eV": 5.39, "bare_electron_affinity_eV": 1.68}, "film": {"formula": "ZnSe2", "space_group": "Pa-3", "lattice_lengths_A": [6.28, 6.28, 6.28], "face": "(100)", "cells_in_the_ending": 1, "outer_planes_before_relaxing": "Se₂, Zn₂ at 0.7 Å, Se₂ at 1.4 Å", "on_the_relaxed_bare_face": "each element's outermost atom lies at a depth of 0.0 Å for Se and 1.0 Å for Zn", "note": "The lattice lengths are the unstrained crystal's, and the bare levels the strained film's.", "hse06_gap_eV": 1.65, "r2scan_rvv10_gap_without_spin_orbit_coupling_eV": 1.12, "spin_orbit_coupling_included": true, "bare_ionisation_energy_eV": 5.46, "bare_electron_affinity_eV": 3.81}, "fit": "1 cell of ZnSe₂(100) on 2 of FeF₂(001), with [001] along [110], in 42.7 Å² and 132 atoms; the film is strained by +4.0% and +4.0% in the plane and −3.6% along its normal", "values": {"valence_offset_eV": 0.81, "conduction_offset_eV": -1.25, "work_of_separation_J_per_m2": 0.71, "shortest_distance_across_A": 2.41, "interface_dipole_eV": 0.89, "alignment": "straddling (type I), with the lower conduction edge in ZnSe₂ and the higher valence edge in ZnSe₂"}, "standard_errors": {}, "definitions": {"valence_offset_eV": "The film's valence edge less the substrate's.", "conduction_offset_eV": "The film's conduction edge less the substrate's.", "work_of_separation_J_per_m2": "The energy to part the interface into two relaxed slabs, with the film still strained.", "shortest_distance_across_A": "The shortest distance between an atom of the substrate and one of the film.", "interface_dipole_eV": "How far joining raises the film's levels against the substrate's, from where a common vacuum level puts them."}, "search": ["the learned potential PET-MAD, with D3's dispersion, relaxed 32 placings, and has a work of separation of 0.66 J/m² for this one", "FeF₂ ends, before relaxing and in one cell of its face, in FeF₂, FeF₂ at 1.7 Å", "ZnSe₂ ends, before relaxing and in one cell of its face, in Se₂, Zn₂ at 0.7 Å, Se₂ at 1.4 Å", "the potential has no spin, and was given Zn in place of Fe"], "other_endings": [], "bonding": "shortest distance across 2.41 Å (Se–Fe, the film's atom first); contacts within 1.17 times their covalent radii and 0.7 Å of both atoms' shortest: Se–Fe 4.7 per nm² at 2.41 Å", "magnetism": ["bulk FeF₂ is antiferromagnetic, with 3.7 µB on Fe, which came lowest from 7 collinear starts in VASP's r²SCAN before it was relaxed; longer and non-collinear orders weren't tried, and the real crystal's may differ", "in our DFT code's spheres, which differ from VASP's, its magnetic atoms nearest the interface have 3.3 µB on Fe, against 3.2 µB on Fe at the bare face; inside the slab they have 3.4 µB on Fe", "FeF₂'s cells are counted as magnetic ones, and its slab's moments needn't cancel", "with spins started as in the bulk, the joined cell has −0.3 µB, and its parts 0.0"], "moments_of_the_structures_atoms_bohr_magnetons": [-3.17, -0.04, -0.04, 3.35, -0.03, -0.03, -3.39, 0.01, 0.01, 3.38, -0.01, -0.01, -3.38, 0.0, 0.0, 3.38, -0.0, -0.0, -3.38, 0.0, 0.0, 3.38, -0.0, -0.0, -3.38, 0.0, 0.0, 3.38, -0.0, -0.0, -3.38, 0.01, 0.01, 3.4, -0.0, -0.0, -3.46, 0.01, 0.01, 3.34, 0.03, 0.03, -3.17, -0.04, -0.04, 3.35, -0.03, -0.03, -3.39, 0.01, 0.01, 3.38, -0.01, -0.01, -3.38, 0.0, 0.0, 3.38, -0.0, -0.0, -3.38, 0.0, 0.0, 3.38, -0.0, -0.0, -3.38, 0.0, 0.0, 3.38, -0.0, -0.0, -3.38, 0.01, 0.01, 3.4, -0.0, -0.0, -3.46, 0.01, 0.01, 3.34, 0.03, 0.03, -0.0, -0.0, -0.0, -0.0, -0.0, -0.0, -0.0, -0.0, -0.0, -0.0, 0.0, 0.0, -0.0, -0.0, -0.0, -0.0, -0.0, -0.0, -0.0, -0.0, 0.0, 0.0, -0.0, -0.0, 0.0, 0.0, 0.0, 0.0, 0.0, 0.0, 0.0, 0.0, -0.0, -0.0, -0.0, -0.0, 0.0, 0.0, 0.0, 0.0, 0.0, 0.0, -0.04, -0.04, 0.0, 0.0, 0.01, 0.01], "structure": {"cell_A": [[4.618, 4.618, 0.0], [-4.618, 4.618, 0.0], [0.0, 0.0, 60.48]], "symbols": "Fe F F Fe F F Fe F F Fe F F Fe F F Fe F F Fe F F Fe F F Fe F F Fe F F Fe F F Fe F F Fe F F Fe F F Fe F F Fe F F Fe F F Fe F F Fe F F Fe F F Fe F F Fe F F Fe F F Fe F F Fe F F Fe F F Fe F F Fe F F Se Se Zn Zn Se Se Se Se Zn Zn Se Se Se Se Zn Zn Se Se Se Se Zn Zn Se Se Se Se Zn Zn Se Se Se Se Zn Zn Se Se Se Se Zn Zn Se Se Se Se Zn Zn Se Se", "substrate_atoms": 84, "positions_from_the_learned_potential_A": [[-2.31, 6.93, 7.67], [-1.01, 5.62, 7.45], [1.01, 3.61, 7.45], [-0.0, 0.0, 8.94], [-1.37, 7.86, 9.14], [1.37, 1.37, 9.14], [2.31, 2.31, 10.71], [-0.91, 5.53, 10.63], [0.91, 3.72, 10.63], [0.0, 0.0, 12.23], [3.23, 3.23, 12.23], [1.39, 1.39, 12.23], [2.31, 2.31, 13.89], [-0.92, 5.54, 13.89], [0.92, 3.7, 13.89], [0.0, 0.0, 15.56], [3.23, 3.23, 15.56], [1.39, 1.39, 15.56], [2.31, 2.31, 17.22], [-0.92, 5.54, 17.22], [0.92, 3.7, 17.22], [0.0, 0.0, 18.89], [3.23, 3.23, 18.89], [1.39, 1.39, 18.89], [2.31, 2.31, 20.55], [-0.92, 5.54, 20.55], [0.92, 3.7, 20.55], [0.0, 0.0, 22.22], [3.23, 3.23, 22.22], [1.39, 1.39, 22.22], [2.31, 2.31, 23.88], [-0.92, 5.54, 23.88], [0.92, 3.7, 23.88], [4.59, 4.63, 25.41], [3.2, 3.22, 25.48], [1.39, 1.41, 25.52], [-2.31, 6.9, 27.1], [-0.89, 5.51, 26.99], [0.93, 3.71, 27.06], [-0.03, 9.17, 28.5], [-1.35, 7.72, 28.56], [-3.03, 5.8, 28.92], [-2.31, 2.31, 7.67], [3.61, 5.62, 7.45], [-3.61, 3.61, 7.45], [-0.0, 4.62, 8.94], [-1.37, 3.24, 9.14], [1.37, 5.99, 9.14], [2.31, 6.93, 10.71], [-0.91, 0.91, 10.63], [-3.71, 3.72, 10.63], [0.0, 4.62, 12.23], [-1.39, 3.23, 12.23], [1.39, 6.01, 12.23], [-2.31, 2.31, 13.89], [-0.92, 0.92, 13.89], [-3.7, 3.7, 13.89], [0.0, 4.62, 15.56], [-1.39, 3.23, 15.56], [1.39, 6.01, 15.56], [-2.31, 2.31, 17.22], [-0.92, 0.92, 17.22], [-3.7, 3.7, 17.22], [0.0, 4.62, 18.89], [-1.39, 3.23, 18.89], [1.39, 6.01, 18.89], [-2.31, 2.31, 20.55], [-0.92, 0.92, 20.55], [-3.7, 3.7, 20.55], [0.0, 4.62, 22.22], [-1.39, 3.23, 22.22], [1.39, 6.01, 22.22], [-2.31, 2.31, 23.88], [-0.92, 0.92, 23.88], [-3.7, 3.7, 23.88], [0.01, 4.59, 25.41], [-1.4, 3.2, 25.48], [1.4, 6.01, 25.52], [2.27, 6.93, 27.1], [-0.92, 0.93, 27.06], [-3.71, 3.74, 26.99], [-0.08, 4.59, 28.5], [-1.51, 3.26, 28.56], [1.18, 6.21, 28.91], [-1.88, 6.4, 53.03], [1.76, 7.37, 53.02], [-0.76, 4.47, 52.02], [-0.18, 8.48, 52.03], [0.72, 1.68, 51.75], [1.67, 5.35, 51.74], [-0.7, 7.57, 49.84], [-1.69, 3.93, 49.84], [1.59, 6.17, 49.29], [1.55, 1.6, 49.3], [3.92, 4.94, 48.56], [0.3, 3.93, 48.56], [-2.02, 6.27, 46.91], [1.62, 7.24, 46.9], [-0.68, 3.96, 46.23], [3.94, 3.95, 46.23], [0.65, 1.63, 45.55], [1.63, 5.28, 45.56], [-0.68, 7.59, 43.88], [-1.66, 3.94, 43.88], [1.62, 6.26, 43.2], [1.62, 1.64, 43.2], [3.93, 4.93, 42.53], [0.29, 3.96, 42.53], [-2.02, 6.27, 40.85], [1.62, 7.24, 40.85], [-0.68, 3.96, 40.17], [3.94, 3.95, 40.18], [0.65, 1.63, 39.5], [1.63, 5.28, 39.5], [-0.68, 7.59, 37.82], [-1.66, 3.94, 37.83], [1.62, 6.26, 37.15], [1.62, 1.64, 37.15], [3.93, 4.93, 36.47], [0.29, 3.96, 36.47], [-2.01, 6.28, 34.82], [1.65, 7.24, 34.82], [-0.72, 4.07, 34.13], [-0.57, 8.54, 34.13], [0.7, 1.56, 33.42], [1.55, 5.33, 33.43], [-0.69, 7.59, 31.68], [-1.66, 3.94, 31.69], [1.52, 6.35, 30.95], [-2.89, 6.15, 30.95], [3.87, 5.14, 30.72], [0.51, 3.88, 30.72]], "relaxed_positions_A": [[-2.31, 6.93, 7.67], [-1.01, 5.62, 7.45], [1.01, 3.61, 7.45], [-0.0, 0.0, 8.94], [-1.37, 7.86, 9.14], [1.37, 1.37, 9.14], [2.31, 2.31, 10.71], [-0.91, 5.53, 10.63], [0.91, 3.72, 10.63], [0.0, 0.0, 12.23], [3.23, 3.23, 12.23], [1.39, 1.39, 12.23], [2.31, 2.31, 13.89], [-0.92, 5.54, 13.89], [0.92, 3.7, 13.89], [0.0, 0.0, 15.56], [3.23, 3.23, 15.56], [1.39, 1.39, 15.56], [2.31, 2.31, 17.22], [-0.92, 5.54, 17.22], [0.92, 3.7, 17.22], [0.0, 0.0, 18.89], [3.23, 3.23, 18.89], [1.39, 1.39, 18.89], [2.31, 2.31, 20.55], [-0.92, 5.54, 20.55], [0.92, 3.7, 20.55], [0.0, 0.0, 22.22], [3.23, 3.23, 22.22], [1.39, 1.39, 22.22], [2.31, 2.31, 23.88], [-0.92, 5.54, 23.88], [0.92, 3.7, 23.88], [4.59, 4.63, 25.51], [3.18, 3.26, 25.54], [1.35, 1.43, 25.54], [-2.34, 6.92, 27.23], [-0.92, 5.57, 27.03], [0.93, 3.72, 27.21], [0.09, 9.15, 28.73], [-1.24, 7.79, 28.66], [-3.04, 5.78, 28.79], [-2.31, 2.31, 7.67], [3.61, 5.62, 7.45], [-3.61, 3.61, 7.45], [-0.0, 4.62, 8.94], [-1.37, 3.24, 9.14], [1.37, 5.99, 9.14], [2.31, 6.93, 10.71], [-0.91, 0.91, 10.63], [-3.71, 3.72, 10.63], [0.0, 4.62, 12.23], [-1.39, 3.23, 12.23], [1.39, 6.01, 12.23], [-2.31, 2.31, 13.89], [-0.92, 0.92, 13.89], [-3.7, 3.7, 13.89], [0.0, 4.62, 15.56], [-1.39, 3.23, 15.56], [1.39, 6.01, 15.56], [-2.31, 2.31, 17.22], [-0.92, 0.92, 17.22], [-3.7, 3.7, 17.22], [0.0, 4.62, 18.89], [-1.39, 3.23, 18.89], [1.39, 6.01, 18.89], [-2.31, 2.31, 20.55], [-0.92, 0.92, 20.55], [-3.7, 3.7, 20.55], [0.0, 4.62, 22.22], [-1.39, 3.23, 22.22], [1.39, 6.01, 22.22], [-2.31, 2.31, 23.88], [-0.92, 0.92, 23.88], [-3.7, 3.7, 23.88], [0.01, 4.59, 25.51], [-1.36, 3.18, 25.54], [1.42, 5.97, 25.54], [2.3, 6.9, 27.23], [-0.9, 0.93, 27.21], [-3.66, 3.7, 27.03], [-0.09, 4.71, 28.73], [-1.45, 3.38, 28.67], [1.15, 6.2, 28.79], [-1.88, 6.39, 53.41], [1.76, 7.36, 53.4], [-0.76, 4.46, 52.4], [-0.18, 8.48, 52.4], [0.72, 1.67, 52.12], [1.67, 5.35, 52.12], [-0.7, 7.56, 50.21], [-1.69, 3.92, 50.22], [1.59, 6.16, 49.67], [1.55, 1.59, 49.67], [3.92, 4.93, 48.94], [0.3, 3.92, 48.94], [-2.02, 6.26, 47.28], [1.62, 7.23, 47.28], [-0.68, 3.95, 46.61], [3.94, 3.94, 46.61], [0.65, 1.62, 45.93], [1.63, 5.27, 45.93], [-0.68, 7.58, 44.25], [-1.66, 3.93, 44.26], [1.62, 6.25, 43.58], [1.62, 1.63, 43.58], [3.93, 4.92, 42.9], [0.29, 3.95, 42.9], [-2.02, 6.26, 41.23], [1.62, 7.23, 41.22], [-0.68, 3.95, 40.55], [3.94, 3.94, 40.55], [0.65, 1.62, 39.87], [1.63, 5.27, 39.88], [-0.68, 7.58, 38.2], [-1.66, 3.93, 38.2], [1.62, 6.25, 37.52], [1.62, 1.63, 37.52], [3.93, 4.92, 36.85], [0.29, 3.95, 36.85], [-2.0, 6.26, 35.19], [1.63, 7.25, 35.19], [-0.77, 4.0, 34.47], [-0.63, 8.49, 34.47], [0.64, 1.65, 33.89], [1.64, 5.27, 33.89], [-0.62, 7.6, 32.0], [-1.65, 4.01, 31.99], [1.68, 6.31, 31.64], [-2.94, 6.3, 31.64], [3.97, 5.23, 30.91], [0.61, 3.98, 30.92]], "largest_force_eV_per_A": 0.055}, "notes_on_the_results": {"warnings": ["The slab of FeF₂ carries a field, by which its levels are put 0.23 eV higher at the interface than in its middle. The values are less sure for that.", "The joined cell has next to no gap in r²SCAN, so the offsets depend on how the states there are filled.", "FeF₂'s d shells can be filled in several ways of nearly equal energy, and no lower one was sought, in the bulk or in a slab. Its gap and the work are less sure for that."]}, "run_times": ["structure search with the learned potential PET-MAD and D3 (132 atoms): 209 s on 16 vCPUs (Intel Xeon).", "r²SCAN+rVV10 potentials and edges of a bulk crystal in our DFT code, 2 runs (6 to 12 atoms): 4 to 6 s each on 16 vCPUs (AMD EPYC).", "HSE06 band edges of a bulk crystal in our DFT code, 2 runs (6 to 12 atoms): 11 to 35 s each on 16 vCPUs (AMD EPYC, Intel Xeon).", "r²SCAN+rVV10 relaxation of a slab in our DFT code, 2 runs (132 atoms): 3,178 to 3,708 s each on 60 vCPUs (Intel Xeon).", "r²SCAN+rVV10 single point of a slab in our DFT code (132 atoms): 471 s on 60 vCPUs (Intel Xeon).", "r²SCAN+rVV10 relaxation of a slab in our DFT code, 2 runs (48 to 84 atoms): 98 to 1,049 s each on 16 vCPUs (AMD EPYC, Intel Xeon).", "r²SCAN+rVV10 single point of a slab in our DFT code, 2 runs (48 to 84 atoms): 46 to 327 s each on 16 vCPUs (AMD EPYC, Intel Xeon)."]}